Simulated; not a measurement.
{"formula": "Cs2FeVS4", "space_group": "Fddd", "property": "magnetic ground state among collinear orders", "method": {"name": "r²SCAN+rVV10", "program": "dft", "known_error": "On insulators without a U in our tests, it told rightly whether a magnet has a net moment or is an antiferromagnet in 124 of 135, missed measured ordered moments by 0.4 μB on average, and gave an order to 9 of 22 that really have none. Its competing phases and elements may have used any of our builds. Put on one zero, their energies agreed within 0.13 meV per atom in nine of ten, but about one magnetic run in fifty ended in another state."}, "notes": ["The moments are spins alone, and a site's is that within a sphere whose radius is about 0.4 of its atom's shortest bond.", "r²SCAN's large moments can open a gap in a chalcogenide or pnictide of Fe, Co or Ni that is really a metal, as FeSe is, though a real gap may also be over twice as wide."], "caution": "Some of these results are doubtful; see the notes after them.", "values": {"magnetic_order": "antiferromagnetic", "kind_of_order_is_decided_in_this_method": false, "net_moment_μB_per_formula_unit": 0.0, "site_moments_μB": {"Fe": [3.02, -3.02], "V": [0.59, -0.59], "S": [0.07, -0.07]}, "list_of_orders": [{"order": "the ground state's order (spins opposed in none of the Fe–Fe pairs at 5.49 Å, half at 7.16 Å and all at 7.43 Å)", "energy_meV_per_magnetic_atom": -0.6}, {"order": "spins opposed in none of the Fe–Fe pairs at 5.49 Å, all at 7.16 Å and none at 7.43 Å", "energy_meV_per_magnetic_atom": 0.0}, {"order": "spins opposed in none of the Fe–Fe pairs at 5.49 Å, half at 7.16 Å and none at 7.43 Å", "energy_meV_per_magnetic_atom": 0.0}, {"order": "parallel spins on Fe with V opposed", "energy_meV_per_magnetic_atom": 0}, {"order": "spins opposed in all of the Fe–Fe pairs at 5.49 Å, 3/4 at 7.16 Å and half at 7.43 Å (no moment on V)", "energy_meV_per_magnetic_atom": 23}]}, "structure": {"origin_choice": 2, "cell": {"a": 5.495, "b": 13.806, "c": 24.475}, "sites": [["Cs", "16g", 0.125, 0.125, 0.4488], ["Fe", "8a", 0.125, 0.125, 0.125], ["V", "8b", 0.125, 0.125, 0.625], ["S", "32h", 0.1156, 0.2842, 0.9255]], "relaxed_in": "r²SCAN+rVV10", "starting_structure": "a guess, made by putting other elements into another crystal's structure, and relaxing or resizing it with learned potentials"}, "ground_state": {"method": "r²SCAN+rVV10", "program": "dft", "energy_above_hull_meV_per_atom": 0}, "notes_on_the_results": {"notes": ["By their coarse meshes of k-points, the list's energies can be several meV off.", "The magnetic order is undecided, since the lowest states are too close to rank with confidence. One of them has a net moment of 3.0 μB per formula unit, and the values are for another. Spins are opposed in all of the Fe–V pairs at 2.75 Å. The spins form alternating (101) layers, 2.7 Å apart.", "This is the lowest state found from 12 collinear starts. The list's distances and energies, per Fe or V atom, are from rougher runs with fewer k-points, on the structure relaxed from parallel spins. With the full k-points, and relaxed only where that promised a gain, this state lies 0.6 meV per Fe or V atom below the state whose large Fe spins are parallel. Relaxing this order promised next to no gain, so its structure is the one to which the parallel start relaxed. The list leaves out further states, from +23 up."]}}